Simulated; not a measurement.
{"series": "Pairs of F on a site of N with a defect on a site of N in wurtzite GaN, at the charge 0", "what_changes": "the partner", "about": "These values are gathered from the members' own records, and the series may have further members that aren't given here. A pair of members is compared in the methods that have both. The methods disagree on it if two put it in opposite orders, each by more than any stated margin, and it's otherwise too close to tell if one is within that margin. Signs are counted likewise. A percentage is null where the mean size is within the margin. Agreement between methods doesn't show that they're right.", "quantities": [{"quantity": "the relaxation volume, in Å³", "methods_and_checks": ["Plane-wave PAW DFT, from supercells' stresses, with each method on its own lattice. Against measurements, and as a share of their mean size, HSE06 missed the volumes of 12 dopants in Si, Ge, GaAs and diamond by 20% on average, the pressure shifts of 16 levels in Si, Ge, GaAs and InP by 19%, and the traceless dipoles of 6 defects in Si and diamond by 26%, with every clear sign right. Most of those levels' shifts are largely the band's own. No other host was checked, and so no oxide or nitride."], "members": [{"member": "As on a site of N", "HSE06": 22.6, "DD-r²SCAN": 22.0, "r²SCAN": 22.4}, {"member": "F on a site of N", "HSE06": 9.5, "DD-r²SCAN": 8.8, "r²SCAN": 9.1}, {"member": "P on a site of N", "HSE06": 19.8, "DD-r²SCAN": 19.3, "r²SCAN": 19.6}], "agreement": {"margin": 0.7, "all methods": {"on_each_member's_sign": {"agree": 3, "disagree": 0}, "on_each_pair's_order": {"agree": 3, "disagree": 0}}, "DD-r²SCAN against HSE06": {"on_each_member's_sign": {"agree": 3, "disagree": 0}, "on_each_pair's_order": {"agree": 3, "disagree": 0}, "mean_difference": -0.6, "mean_absolute_difference_as_percent_of_the_mean_size": 3.5, "mean_absolute_difference_in_changes_between_members_as_percent_of_their_mean_size": 1.5}, "r²SCAN against HSE06": {"on_each_member's_sign": {"agree": 3, "disagree": 0}, "on_each_pair's_order": {"agree": 3, "disagree": 0}, "mean_difference": -0.267, "mean_absolute_difference_as_percent_of_the_mean_size": 1.5, "mean_absolute_difference_in_changes_between_members_as_percent_of_their_mean_size": 1.5}}}]}